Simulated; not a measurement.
{"material": "Fm-3m ThP(100) on P4₂/nmc ZrO₂(001)", "family": "metals on semiconductors and insulators", "design": {"substrate": "ZrO2 P4_2/nmc", "film": "ThP", "fit": 1}, "method": "One abrupt interface between two stoichiometric slabs in vacuum, at 0 K, with the film strained to the substrate. Indices are on the axes of each space group's standard setting. Each crystal was relaxed beforehand in r²SCAN+rVV10 in VASP. The learned potential PET-MAD ranked its faces and endings, and with D3 chose the arrangement, and but for magnetic metals and some other magnets set the film's thinning and inner displacements and each slab's far face, which DFT holds as they are. r²SCAN+rVV10 in our DFT code (PAW, 480 eV, dipole correction) relaxed up to 6 Å on each side of the interface, and the same atoms of each slab alone, for up to three pairs of endings. The values are those of the pair with the highest work of separation less the cost of its two cuts, which is the potential's less what the bare slabs gain in DFT. Band edges are those of the unstrained bulk crystals in HSE06, plus any spin–orbit shift from r²SCAN in VASP, lined up by the atoms' potentials in each slab's middle, and followed to the interface along any field there.", "check_against_measurements": {"summary": "The barriers were compared with published measurements on 249 pairs, whatever face was measured and with a pair's two barriers related by its measured gap, and were 0.45 eV off for electrons and 0.53 for holes (root mean square), with the largest misses on wide gaps. Their differences between two substrates under one metal beat predicting none, though for electrons only narrowly without the gaps of over 5 eV, but those between two metals on one substrate didn't: they were 0.44 eV off against 0.38, though 70% of those measured at 0.2 eV or more had the right sign. The works were compared with those of 62 pairs, mostly from liquid drops on ceramics or glass and then raised by 28% (the median by which the solid metals' calculated surface energies exceed their liquids' measured surface tensions), and were 0.76 J/m² too high on average, most of all on nitrides, SiC and diamond, and their differences were worse than predicting none (1.04 against 0.54 J/m²). The dipole is unchecked. Where two metals' barriers were calculated to differ by 0.65 eV or more, the measured difference was typically a third of that, so a ranking of metals is the calculation's, and may not hold in real contacts. The 25 electron barriers that were calculated at 0.6 eV or less, with 1.5 eV or more for holes, were 0.5 eV too low on average. About a fifth of the library was added after this comparison: most of its magnets, ordered alloys and semimetals, every crystal of over 24 atoms, and those with Pr, Nd or a noble gas. Eleven electron barriers with those metals, seven of them Cr's, were then 0.77 eV off, or 0.43 without Cr on BN, which was 2.2 eV too low. Three more were stopped unfinished.", "properties": {"electron barrier": {"bar": "missed, with an error in a change of substrate of 0.63 eV, against a bar of 0.40 and 1.31 for predicting no change", "least_change_taken_as_resolved": "0.65 eV"}, "hole barrier": {"bar": "missed, with an error in a change of substrate of 0.80 eV, against a bar of 0.40 and 1.71 for predicting no change", "least_change_taken_as_resolved": "0.8 eV"}}, "failed": {"a barrier's change between two metals on one substrate": "an error of 0.44 eV, against a bar of 0.40 and 0.38 for predicting no change", "work of separation": "an error in a change of 1.04 J/m², against a bar of 0.45 and 0.54 for predicting no change"}}, "known_limit": "Against measurements of liquid metals on crystals with a gap, this method's works of separation did worse than predicting no change. They are those of ideal, clean faces, and can be many times the measured ones, above all on diamond, SiC and nitrides.", "warnings": ["Nothing tests how far the two crystals would react in time, or whether this interface could be grown. Other faces, endings or oxygen contents can give very different values."], "substrate": {"formula": "ZrO2", "space_group": "P4_2/nmc", "lattice_lengths_A": [3.596, 3.596, 5.201], "face": "(001)", "cells_in_the_ending": 1, "outer_planes_before_relaxing": "O, Zr at 1.0 Å, O at 2.1 Å, O at 2.6 Å", "on_the_relaxed_bare_face": "each element's outermost atom lies at a depth of 0.0 Å for O and 0.9 Å for Zr", "hse06_gap_eV": 5.69, "r2scan_rvv10_gap_without_spin_orbit_coupling_eV": 4.58, "spin_orbit_coupling_included": true, "bare_ionisation_energy_eV": 8.9, "bare_electron_affinity_eV": 3.21}, "film": {"formula": "ThP", "space_group": "Fm-3m", "lattice_lengths_A": [5.854, 5.854, 5.854], "face": "(100)", "cells_in_the_ending": 1, "outer_planes_before_relaxing": "ThP, ThP at 2.9 Å", "on_the_relaxed_bare_face": "each element's outermost atom lies at a depth of 0.0 Å for P and 0.3 Å for Th", "note": "The lattice lengths are the unstrained crystal's, and the bare levels the strained film's.", "bare_work_function_eV": 2.99}, "fit": "4 cells of ThP(100) on 5 of ZrO₂(001), with [01-1] along [120], in 64.7 Å² and 137 atoms; the film is strained by −2.9% and −2.9% in the plane and +0.7% along its normal", "values": {"electron_barrier_eV": 0.83, "hole_barrier_eV": 4.86, "work_of_separation_J_per_m2": 1.11, "shortest_distance_across_A": 2.32, "interface_dipole_eV": -1.05}, "standard_errors": {}, "definitions": {"electron_barrier_eV": "The substrate's conduction edge less the Fermi level.", "hole_barrier_eV": "The Fermi level less the substrate's valence edge.", "work_of_separation_J_per_m2": "The energy to part the interface into two relaxed slabs, with the film still strained.", "shortest_distance_across_A": "The shortest distance between an atom of the substrate and one of the film.", "interface_dipole_eV": "How far joining raises the film's levels against the substrate's, from where a common vacuum level puts them."}, "search": ["the learned potential PET-MAD, with D3's dispersion, relaxed 32 placings, and has a work of separation of 1.22 J/m² for this one", "ZrO₂ ends, before relaxing and in one cell of its face, in O, Zr at 1.0 Å, O at 2.1 Å, O at 2.6 Å", "ThP ends, before relaxing and in one cell of its face, in ThP, ThP at 2.9 Å"], "other_endings": [], "bonding": "shortest distance across 2.32 Å (Th–O, the film's atom first); contacts within 1.17 times their covalent radii and 0.7 Å of both atoms' shortest: Th–O 9.3 per nm² at 2.32–3.04 Å, P–Zr 1.5 per nm² at 2.97 Å", "structure": {"cell_A": [[3.596, 7.192, 0.0], [-7.192, 3.596, 0.0], [0.0, 0.0, 43.2]], "symbols": "O Zr O O Zr O O Zr O O Zr O O Zr O O Zr O O Zr O O Zr O O Zr O O Zr O O Zr O O Zr O O Zr O O Zr O O Zr O O Zr O O Zr O O Zr O O Zr O O Zr O O Zr O O Zr O O Zr O O Zr O O Zr O O Zr O O Zr O O Zr O O Zr O O Zr O O Zr O O Zr O O Zr O O Zr O O Zr O Th P Th P Th P Th P Th P Th P Th P Th P Th P Th P Th P Th P Th P Th P Th P Th P", "substrate_atoms": 105, "positions_from_the_learned_potential_A": [[-1.82, 3.6, 7.17], [-1.81, 5.4, 8.12], [-3.61, 5.4, 9.06], [-1.81, 3.6, 9.79], [-3.61, 3.6, 10.76], [-3.6, 5.4, 11.77], [-1.8, 3.6, 12.37], [-1.8, 5.39, 13.38], [-3.6, 5.39, 14.42], [-1.8, 3.6, 14.94], [-3.6, 3.6, 15.98], [-3.6, 5.39, 17.02], [-1.8, 3.6, 17.54], [-1.8, 5.39, 18.58], [-3.59, 5.4, 19.67], [-1.8, 3.61, 20.18], [-3.58, 3.65, 21.14], [-3.88, 5.42, 22.25], [-2.04, 3.7, 22.8], [-2.04, 5.49, 23.76], [-3.87, 5.85, 24.76], [-1.82, 7.2, 7.17], [-1.81, 9.0, 8.12], [-3.61, 9.0, 9.06], [-1.81, 7.2, 9.79], [-3.61, 7.19, 10.76], [-3.6, 8.99, 11.77], [-1.8, 7.19, 12.37], [-1.8, 8.99, 13.38], [-3.6, 8.99, 14.42], [-1.8, 7.19, 14.94], [-3.6, 7.19, 15.98], [-3.6, 8.99, 17.02], [-1.8, 7.19, 17.54], [-1.8, 8.99, 18.58], [-3.59, 9.03, 19.65], [-1.82, 7.22, 20.19], [-3.58, 7.2, 21.19], [-4.01, 8.95, 22.17], [-2.01, 7.29, 22.92], [-1.66, 9.04, 24.03], [-3.63, 8.66, 24.77], [-5.41, 3.6, 7.17], [-5.41, 5.4, 8.12], [-0.02, 1.81, 9.06], [-5.41, 3.6, 9.79], [3.58, 7.19, 10.76], [-0.01, 1.8, 11.77], [-5.4, 3.6, 12.37], [-5.39, 5.39, 13.38], [0.0, 1.8, 14.42], [-5.39, 3.6, 14.94], [0.0, 0.0, 15.98], [0.0, 1.8, 17.02], [-5.39, 3.6, 17.54], [-5.39, 5.39, 18.58], [0.0, 1.82, 19.64], [-5.42, 3.61, 20.23], [-3.61, 10.72, 21.17], [-0.13, 1.78, 22.19], [-5.7, 3.51, 22.99], [-5.69, 5.33, 23.89], [-0.44, 1.64, 24.86], [1.78, 3.6, 7.17], [1.78, 5.4, 8.12], [-0.02, 5.4, 9.06], [1.78, 3.6, 9.79], [-0.02, 3.6, 10.76], [-0.01, 5.4, 11.77], [1.8, 3.6, 12.37], [1.8, 5.39, 13.38], [0.0, 5.39, 14.42], [-5.39, 7.19, 14.94], [0.0, 3.6, 15.98], [0.0, 5.39, 17.02], [-5.39, 7.19, 17.54], [1.8, 5.39, 18.58], [0.01, 5.41, 19.65], [1.79, 3.62, 20.23], [0.0, 3.66, 21.18], [-0.31, 5.44, 22.17], [1.33, 3.61, 23.06], [1.75, 5.38, 23.83], [-0.22, 5.52, 24.8], [1.78, 7.2, 7.17], [-1.81, 1.8, 8.12], [-3.61, 1.81, 9.06], [1.78, 7.2, 9.79], [-0.02, 7.19, 10.76], [-0.01, 8.99, 11.77], [1.8, 7.19, 12.37], [-1.8, 1.8, 13.38], [-3.6, 1.8, 14.42], [1.8, 7.19, 14.94], [0.0, 7.19, 15.98], [-3.6, 1.8, 17.02], [1.8, 7.19, 17.54], [-1.8, 1.8, 18.58], [-3.6, 1.84, 19.66], [1.78, 7.23, 20.19], [-0.02, 7.19, 21.17], [-0.18, 9.02, 22.25], [1.53, 7.14, 22.83], [-1.88, 1.82, 23.49], [-3.32, 1.98, 24.88], [-1.11, 8.19, 35.81], [-3.81, 7.29, 36.03], [-3.81, 7.29, 33.0], [-1.11, 8.19, 33.01], [-1.12, 8.19, 30.1], [-3.81, 7.29, 29.94], [-3.8, 7.26, 26.74], [-1.17, 8.19, 27.15], [-2.91, 4.59, 35.81], [-5.61, 3.69, 36.03], [-5.61, 3.7, 33.0], [-2.91, 4.6, 33.01], [-2.91, 4.59, 30.11], [-5.61, 3.7, 30.08], [-5.63, 3.71, 27.24], [-2.88, 4.56, 27.21], [2.49, 6.39, 35.81], [-0.21, 5.49, 36.03], [-0.21, 5.5, 33.0], [2.48, 6.39, 33.01], [2.48, 6.39, 30.1], [-0.22, 5.5, 30.05], [-0.22, 5.49, 27.13], [2.44, 6.39, 27.17], [0.69, 2.79, 35.81], [-2.01, 1.89, 36.03], [-2.01, 1.9, 33.0], [0.69, 2.8, 33.01], [0.69, 2.81, 30.12], [-2.01, 1.89, 29.95], [-1.99, 1.89, 26.93], [0.74, 2.83, 27.22]], "relaxed_positions_A": [[-1.82, 3.6, 7.17], [-1.81, 5.4, 8.12], [-3.61, 5.4, 9.06], [-1.81, 3.6, 9.79], [-3.61, 3.6, 10.76], [-3.6, 5.4, 11.77], [-1.8, 3.6, 12.37], [-1.8, 5.39, 13.38], [-3.6, 5.39, 14.42], [-1.8, 3.6, 14.94], [-3.6, 3.6, 15.98], [-3.6, 5.39, 17.02], [-1.8, 3.6, 17.54], [-1.8, 5.39, 18.58], [-3.59, 5.37, 19.61], [-1.81, 3.57, 20.2], [-3.61, 3.56, 21.18], [-3.76, 5.36, 22.21], [-1.81, 3.7, 22.84], [-2.01, 5.53, 23.76], [-3.81, 5.98, 24.68], [-1.82, 7.2, 7.17], [-1.81, 9.0, 8.12], [-3.61, 9.0, 9.06], [-1.81, 7.2, 9.79], [-3.61, 7.19, 10.76], [-3.6, 8.99, 11.77], [-1.8, 7.19, 12.37], [-1.8, 8.99, 13.38], [-3.6, 8.99, 14.42], [-1.8, 7.19, 14.94], [-3.6, 7.19, 15.98], [-3.6, 8.99, 17.02], [-1.8, 7.19, 17.54], [-1.8, 8.99, 18.58], [-3.59, 8.97, 19.6], [-1.79, 7.18, 20.16], [-3.56, 7.17, 21.18], [-4.0, 8.89, 22.11], [-1.89, 7.32, 22.85], [-1.52, 9.06, 24.17], [-3.58, 8.77, 24.74], [-5.41, 3.6, 7.17], [-5.41, 5.4, 8.12], [-0.02, 1.81, 9.06], [-5.41, 3.6, 9.79], [3.58, 7.19, 10.76], [-0.01, 1.8, 11.77], [-5.4, 3.6, 12.37], [-5.39, 5.39, 13.38], [0.0, 1.8, 14.42], [-5.39, 3.6, 14.94], [0.0, 0.0, 15.98], [0.0, 1.8, 17.02], [-5.39, 3.6, 17.54], [-5.39, 5.39, 18.58], [-0.0, 1.78, 19.57], [-5.41, 3.57, 20.16], [-3.62, 10.66, 21.18], [0.01, 1.73, 22.13], [-5.5, 3.38, 22.8], [-5.52, 5.21, 23.75], [-0.14, 1.43, 24.83], [1.78, 3.6, 7.17], [1.78, 5.4, 8.12], [-0.02, 5.4, 9.06], [1.78, 3.6, 9.79], [-0.02, 3.6, 10.76], [-0.01, 5.4, 11.77], [1.8, 3.6, 12.37], [1.8, 5.39, 13.38], [0.0, 5.39, 14.42], [-5.39, 7.19, 14.94], [0.0, 3.6, 15.98], [0.0, 5.39, 17.02], [-5.39, 7.19, 17.54], [1.8, 5.39, 18.58], [0.0, 5.33, 19.6], [1.8, 3.56, 20.21], [0.01, 3.66, 21.21], [-0.11, 5.46, 22.17], [1.39, 3.59, 23.05], [1.77, 5.38, 23.82], [-0.2, 5.61, 24.78], [1.78, 7.2, 7.17], [-1.81, 1.8, 8.12], [-3.61, 1.81, 9.06], [1.78, 7.2, 9.79], [-0.02, 7.19, 10.76], [-0.01, 8.99, 11.77], [1.8, 7.19, 12.37], [-1.8, 1.8, 13.38], [-3.6, 1.8, 14.42], [1.8, 7.19, 14.94], [0.0, 7.19, 15.98], [-3.6, 1.8, 17.02], [1.8, 7.19, 17.54], [-1.8, 1.8, 18.58], [-3.61, 1.8, 19.63], [1.77, 7.17, 20.15], [0.0, 7.22, 21.21], [0.07, 9.0, 22.25], [1.74, 7.15, 22.8], [-1.64, 1.8, 23.55], [-3.13, 1.91, 24.88], [-1.25, 8.3, 35.78], [-3.95, 7.4, 35.99], [-3.95, 7.4, 32.96], [-1.25, 8.3, 32.97], [-1.28, 8.31, 30.08], [-3.95, 7.41, 29.87], [-3.92, 7.37, 26.73], [-1.33, 8.38, 27.06], [-3.05, 4.7, 35.78], [-5.75, 3.8, 35.99], [-5.75, 3.81, 32.96], [-3.05, 4.71, 32.97], [-3.06, 4.72, 30.1], [-5.75, 3.82, 29.95], [-5.92, 3.89, 27.01], [-3.07, 4.66, 27.2], [2.34, 6.5, 35.78], [-0.35, 5.6, 35.99], [-0.35, 5.61, 32.96], [2.34, 6.5, 32.97], [2.34, 6.5, 30.11], [-0.36, 5.62, 30.02], [-0.39, 5.62, 27.09], [2.24, 6.48, 27.21], [0.55, 2.9, 35.78], [-2.15, 2.0, 35.99], [-2.15, 2.01, 32.96], [0.55, 2.91, 32.97], [0.56, 2.92, 30.11], [-2.16, 2.01, 29.95], [-2.16, 2.02, 27.03], [0.58, 3.02, 27.21]], "largest_force_eV_per_A": 0.056}, "run_times": ["structure search with the learned potential PET-MAD and D3 (137 atoms): 373 s on 16 vCPUs (AMD EPYC).", "r²SCAN+rVV10 potentials and edges of a bulk crystal in our DFT code (6 atoms): 4 s on 16 vCPUs (AMD EPYC).", "HSE06 band edges of a bulk crystal in our DFT code (6 atoms): 6 s on 16 vCPUs (AMD EPYC).", "r²SCAN+rVV10 relaxation of a slab in our DFT code, 3 runs (32 to 137 atoms): 40 to 734 s each on 16 vCPUs (AMD EPYC, Intel Xeon).", "r²SCAN+rVV10 single point of a slab in our DFT code, 3 runs (32 to 137 atoms): 115 to 191 s each on 16 vCPUs (AMD EPYC, Intel Xeon)."]}